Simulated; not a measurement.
{"series": "Local modes of C_O–Sc_Hf in Hf₀.₅Zr₀.₅O₂ in hafnia's polar orthorhombic form, with Hf and Zr in alternate (001) planes, by charge", "what_changes": "the charge", "about": "These values are gathered from the members' own records, and the series may have further members that aren't given here. A pair of members is compared in the methods that have both. The methods disagree on it if two put it in opposite orders, each by more than any stated margin, and it's otherwise too close to tell if one is within that margin. Signs are counted likewise. A percentage is null where the mean size is within the margin. Agreement between methods doesn't show that they're right.", "quantities": [{"quantity": "the harmonic wavenumber of the highest local vibrational mode of the defect's light atoms and their neighbours, in cm⁻¹", "methods_and_checks": ["Plane-wave PAW DFT in VASP, by finite displacements, in cells of 64 to 224 sites. Each method relaxes the defect itself, on one fixed lattice. A mode counts as local only outside the host's phonon bands, so a defect with none may still vibrate faster than one whose mode lies in a gap between them. Another method's value is for the mode that is highest in r²SCAN, though it may not be that method's own highest. It's r²SCAN's value times their ratio, which may be from a smaller cell or fewer k-points. A small v is a vacancy. For modes of heavier atoms, r²SCAN passed a check against 45 measured lines in semiconductors, with none in an oxide. It found no mode for one. Its harmonic values of the rest were 2.0% off on average and 9% at worst, and its changes between defects in one host were 8% off, with the right sign in 269 of the 270 that were over 3%. HSE06 was about 2% off, and PBEsol and RPBE 3 to 4% too low."], "members": [{"member": "-1", "note": "In r²SCAN it lies 3% above the host's phonon bands, but so near them that the longest longitudinal optical waves, which the cell lacks, may reach it. The light atom with the largest share is C (65%), which is nearest to O at 1.52 Å and Zr at 2.17 Å.", "r²SCAN": 811.0, "HSE06": 879.0, "PBEsol": 856.0, "RPBE": 807.0}, {"member": "+1", "note": "In r²SCAN it lies 24% above the host's phonon bands. The light atom with the largest share is C (60%), which is nearest to O at 1.43 Å and O at 1.56 Å. Its form may be metastable in r²SCAN. Its spin is undecided.", "r²SCAN": 971.0, "HSE06": 1003.0, "PBEsol": 977.0, "RPBE": 966.0}, {"member": "+2", "note": "In r²SCAN it lies 45% above the host's phonon bands. The light atom with the largest share is C (65%), which is nearest to O at 1.36 Å and O at 1.42 Å.", "r²SCAN": 1133.0, "HSE06": 1180.0, "PBEsol": 1136.0, "RPBE": 1119.0}], "agreement": {"margin": 10.0, "all methods": {"on_each_member's_sign": {"agree": 3, "disagree": 0}, "on_each_pair's_order": {"agree": 3, "disagree": 0}}, "HSE06 against r²SCAN": {"on_each_member's_sign": {"agree": 3, "disagree": 0}, "on_each_pair's_order": {"agree": 3, "disagree": 0}, "mean_difference": 49.0, "mean_absolute_difference_as_percent_of_the_mean_size": 5.0, "mean_absolute_difference_in_changes_between_members_as_percent_of_their_mean_size": 11.2}, "PBEsol against r²SCAN": {"on_each_member's_sign": {"agree": 3, "disagree": 0}, "on_each_pair's_order": {"agree": 3, "disagree": 0}, "mean_difference": 18.0, "mean_absolute_difference_as_percent_of_the_mean_size": 1.9, "mean_absolute_difference_in_changes_between_members_as_percent_of_their_mean_size": 13.0}, "RPBE against r²SCAN": {"on_each_member's_sign": {"agree": 3, "disagree": 0}, "on_each_pair's_order": {"agree": 3, "disagree": 0}, "mean_difference": -7.67, "mean_absolute_difference_as_percent_of_the_mean_size": 0.8, "mean_absolute_difference_in_changes_between_members_as_percent_of_their_mean_size": 3.1}}}]}